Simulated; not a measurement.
{"formula": "Ba3Ga2Se6", "space_group": "C2/c", "property": "orbital make-up of the electronic states", "method": {"name": "r²SCAN+rVV10, with Löwdin's projections of the states", "program": "our DFT code", "known_error": "In our tests on 61 crystals, our DFT code and VASP agreed within 0.05 eV on a centre and 1 point on a share nine times in ten, but another choice of orbitals often changes a share by 10 to 60% of itself, and typically moves a centre by 0.1 eV, or by 0.3 for an early metal's d and 0.7 for a metal's p."}, "notes": ["Our DFT code projects the states on free atoms' orbitals, made orthogonal by Löwdin's method, and our own script averages over energy, so counts and shares are approximate.", "A shell's centre is the mean energy of the middle 80% of its filled states, over all its element's atoms, and its marks are the means around their 10% and 90% points. Its count includes its share of the bonds, so a formally empty shell has one too.", "Energies are from the valence-band top, and states are counted down to −17 eV. A shell may have gaps between its marks, so its centre is a mean and needn't be a level. Weight in a distant band can pull a mark far out, and the centre too.", "The shares of the highest filled and the lowest empty state are means over any states that are degenerate with them. Those within 0.3 eV can differ, since a flatter band nearby can outweigh that state.", "The rest of the states lies in shells that aren't named, such as most elements' outer s, or in no orbital, as between the atoms. Most metals' empty p shells aren't projected on, so their neighbours' counts and shares take in part of that weight.", "The empty d shell of Ba is projected on for the shares, and not for the counts.", "The d shell of Ba is wide enough to take in part of the neighbours' states, so its weight in the filled states can be too high.", "These states are calculated without spin–orbit coupling, which would split Ba 5p and Se 4p.", "The remaining notes are on the crystal's structure and ground state.", "The gap in r²SCAN+rVV10 is typically 20 to 30% too narrow, by our tests."], "values": {"filled_shells": {"Ba 5p": {"electrons_per_atom": 6.0, "centre_eV": -12.53, "lower_mark_eV": -13.2, "upper_mark_eV": -11.4}, "Ga 4s": {"electrons_per_atom": 1.0, "centre_eV": -7.04, "lower_mark_eV": -13.3, "upper_mark_eV": -5.0}, "Ga 4p": {"electrons_per_atom": 1.8, "centre_eV": null, "lower_mark_eV": null, "upper_mark_eV": -1.9}, "Se 4p": {"electrons_per_atom": 5.0, "centre_eV": -1.7, "lower_mark_eV": -4.2, "upper_mark_eV": -0.5}}, "shares_within_0.3_eV_of_the_valence_band_top_percent": {"Se 4p": 92, "Ba 5d": 4, "the rest": 3}, "shares_within_0.3_eV_of_the_conduction_band_bottom_percent": {"Ba 5d": 33, "Ga 4s": 31, "Se 4p": 21, "Ga 4p": 4, "the rest": 11}, "shares_of_the_highest_filled_state_percent": {"Se 4p": 94, "Ba 5d": 3, "the rest": 2}, "shares_of_the_lowest_empty_state_percent": {"Ba 5d": 36, "Ga 4s": 29, "Se 4p": 20, "Ga 4p": 4, "the rest": 11}}, "structure": {"cell": {"a": 9.421, "b": 14.909, "c": 9.4, "beta": 91.62}, "sites": [["Ba", "4e", 0, 0.0368, 0.25], ["Ba", "8f", 0.0918, 0.3594, 0.0126], ["Ga", "8f", 0.1829, 0.1608, 0.5669], ["Se", "8f", 0.0659, 0.1397, 0.9557], ["Se", "8f", 0.178, 0.4559, 0.3309], ["Se", "8f", 0.2242, 0.3075, 0.6732]], "relaxed_in": "r²SCAN+rVV10", "starting_structure": "a guess, made by putting other elements into another crystal's structure, and relaxing or resizing it with learned potentials"}, "ground_state": {"method": "r²SCAN+rVV10", "program": "our DFT code", "energy_above_hull_meV_per_atom": 10, "magnetic_order": "none"}, "notes_on_the_results": {"notes": ["Part of Ga 4p lies far down, among the s bands, which pull its lower mark down to −12.8 eV, and can pull its centre too, which comes out at −5.66 eV, so neither is given as a value.", "The highest energy at which Ba 5p holds most of the states is −12.14 eV, and the next band begins 0.10 eV above that."]}, "run_times": {"this_property": ["Our DFT code, r²SCAN+rVV10 single point with density of states, 2 runs (22 atoms, 48 k-points, 294-point k-mesh for the density of states): 89 to 97 s each on 16 vCPUs (AMD EPYC).", "Of these, the runs added for the analysis of the shells (methods run: r²SCAN+rVV10) used 24 vCPU-minutes.", "Of these, the runs added for the analysis of the band edges (methods run: r²SCAN+rVV10) used 26 vCPU-minutes.", "A calculation may also rest on runs that weren't added for it."]}}